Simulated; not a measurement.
{"material": "P6₃/mmc Ti₂AlC(0001) on Pnma CaZrO₃(100)", "family": "metals on semiconductors and insulators", "design": {"substrate": "CaZrO3", "film": "Ti2AlC", "fit": 1}, "method": "One abrupt interface between two stoichiometric slabs in vacuum, at 0 K, with the film strained to the substrate. Indices are on the axes of each space group's standard setting. Each crystal was relaxed beforehand in r²SCAN+rVV10 in VASP. The learned potential PET-MAD ranked its faces and endings, and with D3 chose the arrangement, and but for magnetic metals and some other magnets set the film's thinning and inner displacements and each slab's far face, which DFT holds as they are. r²SCAN+rVV10 in our DFT code (PAW, 480 eV, dipole correction) relaxed up to 6 Å on each side of the interface, and the same atoms of each slab alone, for up to three pairs of endings. The values are those of the pair with the highest work of separation less the cost of its two cuts, which is the potential's less what the bare slabs gain in DFT. Band edges are those of the unstrained bulk crystals in HSE06, plus any spin–orbit shift from r²SCAN in VASP, lined up by the atoms' potentials in each slab's middle, and followed to the interface along any field there.", "check_against_measurements": {"summary": "The barriers were compared with published measurements on 249 pairs, whatever face was measured and with a pair's two barriers related by its measured gap, and were 0.45 eV off for electrons and 0.53 for holes (root mean square), with the largest misses on wide gaps. Their differences between two substrates under one metal beat predicting none, though for electrons only narrowly without the gaps of over 5 eV, but those between two metals on one substrate didn't: they were 0.44 eV off against 0.38, though 70% of those measured at 0.2 eV or more had the right sign. The works were compared with those of 62 pairs, mostly from liquid drops on ceramics or glass and then raised by 28% (the median by which the solid metals' calculated surface energies exceed their liquids' measured surface tensions), and were 0.76 J/m² too high on average, most of all on nitrides, SiC and diamond, and their differences were worse than predicting none (1.04 against 0.54 J/m²). The dipole is unchecked. Where two metals' barriers were calculated to differ by 0.65 eV or more, the measured difference was typically a third of that, so a ranking of metals is the calculation's, and may not hold in real contacts. The 25 electron barriers that were calculated at 0.6 eV or less, with 1.5 eV or more for holes, were 0.5 eV too low on average. About a fifth of the library was added after this comparison: most of its magnets, ordered alloys and semimetals, every crystal of over 24 atoms, and those with Pr, Nd or a noble gas. Eleven electron barriers with those metals, seven of them Cr's, were then 0.77 eV off, or 0.43 without Cr on BN, which was 2.2 eV too low. Three more were stopped unfinished.", "properties": {"electron barrier": {"bar": "missed, with an error in a change of substrate of 0.63 eV, against a bar of 0.40 and 1.31 for predicting no change", "least_change_taken_as_resolved": "0.65 eV"}, "hole barrier": {"bar": "missed, with an error in a change of substrate of 0.80 eV, against a bar of 0.40 and 1.71 for predicting no change", "least_change_taken_as_resolved": "0.8 eV"}}, "failed": {"a barrier's change between two metals on one substrate": "an error of 0.44 eV, against a bar of 0.40 and 0.38 for predicting no change", "work of separation": "an error in a change of 1.04 J/m², against a bar of 0.45 and 0.54 for predicting no change"}}, "known_limit": "Against measurements of liquid metals on crystals with a gap, this method's works of separation did worse than predicting no change. They are those of ideal, clean faces, and can be many times the measured ones, above all on diamond, SiC and nitrides.", "warnings": ["Nothing tests how far the two crystals would react in time, or whether this interface could be grown. Other faces, endings or oxygen contents can give very different values."], "substrate": {"formula": "CaZrO3", "space_group": "Pnma", "lattice_lengths_A": [5.766, 7.999, 5.572], "face": "(100)", "cells_in_the_ending": 1, "outer_planes_before_relaxing": "O₂, CaO at 0.9 Å, Zr₂O at 1.2 Å, Ca at 1.5 Å", "on_the_relaxed_bare_face": "each element's outermost atom lies at a depth of 0.0 Å for O, 0.7 Å for Ca and 0.9 Å for Zr", "hse06_gap_eV": 5.63, "r2scan_rvv10_gap_without_spin_orbit_coupling_eV": 4.57, "spin_orbit_coupling_included": true, "bare_ionisation_energy_eV": 7.5, "bare_electron_affinity_eV": 1.86}, "film": {"formula": "Ti2AlC", "space_group": "P6_3/mmc", "lattice_lengths_A": [3.052, 3.052, 13.682], "face": "(0001)", "cells_in_the_ending": 1, "outer_planes_before_relaxing": "Ti, C at 1.1 Å, Ti at 2.3 Å", "on_the_relaxed_bare_face": "each element's outermost atom lies at a depth of 0.0 Å for Ti, 1.1 Å for C and 4.6 Å for Al", "note": "The lattice lengths are the unstrained crystal's, and the bare levels the strained film's.", "bare_work_function_eV": 4.81}, "fit": "11 cells of Ti₂AlC(0001) on 2 of CaZrO₃(100), with [5-4-10] along [010], in 89.1 Å² and 228 atoms; the film is strained by +3.1% and −2.6% in the plane and +0.0% along its normal", "values": {"electron_barrier_eV": 0.71, "hole_barrier_eV": 4.92, "work_of_separation_J_per_m2": 2.58, "shortest_distance_across_A": 2.03, "interface_dipole_eV": 2.24}, "standard_errors": {}, "definitions": {"electron_barrier_eV": "The substrate's conduction edge less the Fermi level.", "hole_barrier_eV": "The Fermi level less the substrate's valence edge.", "work_of_separation_J_per_m2": "The energy to part the interface into two relaxed slabs, with the film still strained.", "shortest_distance_across_A": "The shortest distance between an atom of the substrate and one of the film.", "interface_dipole_eV": "How far joining raises the film's levels against the substrate's, from where a common vacuum level puts them."}, "search": ["the learned potential PET-MAD, with D3's dispersion, relaxed 32 placings of 2 pairs of endings, and has a work of separation of 2.81 J/m² for this one", "CaZrO₃ ends, before relaxing and in one cell of its face, in O₂, CaO at 0.9 Å, Zr₂O at 1.2 Å, Ca at 1.5 Å", "Ti₂AlC ends, before relaxing and in one cell of its face, in Ti, C at 1.1 Å, Ti at 2.3 Å"], "other_endings": ["in the same DFT with Ti₂AlC ending in Al, Ti at 2.3 Å, which ranks 1.10 J/m² behind: electron barrier 0.99 eV, hole barrier 4.64 eV, dipole +1.45 eV and work of separation 1.48 J/m², with a bare work function of 4.31 eV for Ti₂AlC and Al–O nearest across (its joined cell's furthest atom, of Al, moved 0.58 Å)"], "bonding": "shortest distance across 2.03 Å (Ti–O, the film's atom first); contacts within 1.17 times their covalent radii and 0.7 Å of both atoms' shortest: Ti–O 14.6 per nm² at 2.03–2.48 Å, Ti–Zr 3.4 per nm² at 2.87–3.11 Å", "structure": {"cell_A": [[0.0, 7.999, 0.0], [-11.144, 0.0, 0.0], [0.0, 0.0, 46.08]], "symbols": "O O Ca O Zr Zr O Ca O O O O Ca O Zr Zr O Ca O O O O Ca O Zr Zr O Ca O O O O Ca O Zr Zr O Ca O O O O Ca O Zr Zr O Ca O O O O Ca O Zr Zr O Ca O O O O Ca O Zr Zr O Ca O O O O Ca O Zr Zr O Ca O O O O Ca O Zr Zr O Ca O O O O Ca O Zr Zr O Ca O O O O Ca O Zr Zr O Ca O O O O Ca O Zr Zr O Ca O O O O Ca O Zr Zr O Ca O O O O Ca O Zr Zr O Ca O O Al Ti C Ti Al Ti C Ti Al Ti C Ti Al Ti C Ti Al Ti C Ti Al Ti C Ti Al Ti C Ti Al Ti C Ti Al Ti C Ti Al Ti C Ti Al Ti C Ti Al Ti C Ti Al Ti C Ti Al Ti C Ti Al Ti C Ti Al Ti C Ti Al Ti C Ti Al Ti C Ti Al Ti C Ti Al Ti C Ti Al Ti C Ti Al Ti C Ti", "substrate_atoms": 140, "positions_from_the_learned_potential_A": [[-1.88, 3.87, 6.97], [-1.88, 0.14, 6.97], [-2.66, 6.0, 7.65], [-5.03, 2.0, 7.46], [-5.74, 0.1, 7.89], [-5.74, 3.9, 7.88], [-0.33, 6.0, 7.93], [-2.85, 2.01, 7.93], [-3.87, 4.42, 8.95], [-3.88, 7.57, 8.96], [-1.0, 3.58, 9.65], [-1.0, 0.41, 9.65], [-5.47, 6.0, 10.37], [-3.38, 2.0, 10.41], [-2.82, 0.0, 10.67], [-2.82, 4.0, 10.67], [-2.18, 6.0, 10.86], [-0.08, 2.0, 11.06], [-4.46, 4.47, 11.86], [-4.45, 7.53, 11.86], [-1.69, 3.55, 12.42], [-1.69, 0.45, 12.42], [-2.86, 6.0, 13.27], [-4.97, 2.0, 13.34], [-5.57, 0.0, 13.58], [-5.57, 4.0, 13.58], [-0.6, 6.0, 13.81], [-2.71, 2.0, 13.88], [-3.88, 4.45, 14.73], [-3.88, 7.54, 14.73], [-1.1, 3.55, 15.31], [-1.1, 0.45, 15.31], [-5.5, 6.0, 16.16], [-3.38, 2.0, 16.22], [-2.79, 0.0, 16.46], [-2.79, 4.0, 16.46], [-2.19, 6.0, 16.7], [-0.08, 2.0, 16.76], [-4.48, 4.45, 17.61], [-4.48, 7.54, 17.61], [-1.69, 3.55, 18.19], [-1.69, 0.45, 18.19], [-2.86, 6.0, 19.04], [-4.97, 2.0, 19.1], [-5.57, 0.0, 19.34], [-5.57, 4.0, 19.34], [-0.6, 6.0, 19.58], [-2.71, 2.0, 19.64], [-3.88, 4.45, 20.49], [-3.88, 7.54, 20.49], [-1.11, 3.49, 21.08], [-1.1, 0.46, 21.07], [-5.49, 6.01, 21.91], [-3.4, 2.01, 22.14], [-2.75, 7.99, 22.2], [-2.77, 4.01, 22.16], [-2.15, 6.0, 22.36], [-0.0, 1.94, 22.46], [-4.44, 4.44, 23.48], [-4.28, 7.46, 23.54], [-1.69, 3.74, 24.0], [-1.61, 0.51, 23.9], [-2.73, 5.87, 24.62], [-5.39, 1.92, 24.82], [-5.48, 7.86, 25.19], [-5.76, 4.12, 25.1], [-0.68, 6.19, 25.55], [-3.03, 2.09, 24.92], [-4.26, 3.71, 26.44], [-3.73, 6.69, 26.42], [-7.45, 3.87, 6.97], [-7.45, 0.14, 6.97], [-8.23, 6.0, 7.65], [-10.6, 2.0, 7.46], [-0.17, 0.1, 7.89], [-0.17, 3.9, 7.88], [-5.9, 6.0, 7.93], [-8.43, 2.01, 7.93], [-9.44, 4.42, 8.95], [-9.45, 7.57, 8.96], [-6.57, 3.58, 9.65], [-6.57, 0.41, 9.65], [-11.04, 6.0, 10.37], [-8.95, 2.0, 10.41], [-8.4, 0.0, 10.67], [-8.4, 4.0, 10.67], [-7.75, 6.0, 10.86], [-5.65, 2.0, 11.06], [-10.03, 4.47, 11.86], [-10.03, 7.53, 11.86], [-7.26, 3.55, 12.42], [-7.26, 0.45, 12.42], [-8.43, 6.0, 13.27], [-10.55, 2.0, 13.34], [0.0, 0.0, 13.58], [0.0, 4.0, 13.58], [-6.17, 6.0, 13.81], [-8.28, 2.0, 13.88], [-9.45, 4.45, 14.73], [-9.45, 7.54, 14.73], [-6.67, 3.55, 15.31], [-6.67, 0.45, 15.31], [-11.07, 6.0, 16.16], [-8.96, 2.0, 16.22], [-8.36, 0.0, 16.46], [-8.36, 4.0, 16.46], [-7.76, 6.0, 16.7], [-5.65, 2.0, 16.76], [-10.05, 4.45, 17.61], [-10.05, 7.54, 17.61], [-7.26, 3.55, 18.19], [-7.26, 0.45, 18.19], [-8.43, 6.0, 19.04], [-10.55, 2.0, 19.1], [0.0, 0.0, 19.34], [0.0, 4.0, 19.34], [-6.17, 6.0, 19.58], [-8.28, 2.0, 19.64], [-9.45, 4.45, 20.49], [-9.45, 7.54, 20.49], [-6.65, 3.57, 21.09], [-6.62, 0.44, 21.11], [-11.04, 6.04, 21.95], [-8.85, 1.98, 22.03], [-8.34, 7.95, 22.19], [-8.39, 4.04, 22.2], [-7.73, 5.98, 22.37], [-5.7, 2.03, 22.5], [-10.0, 4.59, 23.45], [-9.97, 7.59, 23.44], [-7.31, 3.63, 23.91], [-7.15, 0.08, 23.95], [-8.56, 6.15, 24.76], [-10.41, 2.1, 24.6], [-0.06, 0.16, 25.22], [-11.14, 3.92, 25.16], [-6.44, 5.98, 26.0], [-8.17, 1.81, 25.01], [-9.67, 4.91, 26.48], [-9.03, 7.95, 26.33], [-3.58, 6.5, 39.11], [-4.92, 5.32, 36.88], [-3.23, 4.84, 35.72], [-3.57, 6.54, 34.58], [-4.91, 5.34, 32.33], [-3.58, 6.55, 30.06], [-3.2, 4.9, 28.9], [-4.86, 5.38, 27.7], [-5.6, 0.68, 39.11], [-6.95, 7.5, 36.88], [-5.26, 7.02, 35.72], [-5.59, 0.72, 34.58], [-6.93, 7.53, 32.33], [-5.62, 0.73, 30.02], [-5.29, 7.02, 28.91], [-7.02, 7.47, 27.73], [-4.59, 3.59, 39.11], [-5.93, 2.41, 36.88], [-4.24, 1.93, 35.72], [-4.58, 3.63, 34.58], [-5.92, 2.44, 32.33], [-4.6, 3.65, 30.04], [-4.23, 1.95, 28.91], [-5.83, 2.39, 27.63], [-8.64, 7.95, 39.11], [-9.99, 6.77, 36.88], [-8.29, 6.29, 35.72], [-8.63, 7.99, 34.58], [-9.97, 6.8, 32.33], [-8.62, 7.95, 30.08], [-8.31, 6.24, 28.88], [-10.0, 6.71, 27.75], [-7.63, 2.86, 39.11], [-8.97, 1.68, 36.88], [-7.28, 1.2, 35.72], [-7.62, 2.9, 34.58], [-8.96, 1.71, 32.33], [-7.58, 2.86, 30.01], [-7.3, 1.16, 28.85], [-9.08, 1.51, 27.83], [-6.62, 5.77, 39.11], [-7.96, 4.59, 36.88], [-6.27, 4.11, 35.72], [-6.61, 5.81, 34.58], [-7.95, 4.62, 32.33], [-6.61, 5.77, 30.01], [-6.25, 4.08, 28.84], [-8.04, 4.49, 27.73], [-0.54, 7.23, 39.11], [-1.88, 6.04, 36.88], [-0.19, 5.56, 35.72], [-0.53, 7.27, 34.58], [-1.87, 6.07, 32.33], [-0.53, 7.26, 30.09], [-0.2, 5.59, 28.93], [-1.82, 6.17, 27.65], [-10.67, 2.14, 39.11], [-0.87, 0.95, 36.88], [-10.32, 0.47, 35.72], [-10.66, 2.18, 34.58], [-0.86, 0.98, 32.33], [-10.65, 2.17, 30.14], [-10.35, 0.44, 28.99], [-0.91, 1.05, 27.91], [-9.65, 5.04, 39.11], [-11.0, 3.86, 36.88], [-9.31, 3.38, 35.72], [-9.65, 5.08, 34.58], [-10.99, 3.89, 32.33], [-9.63, 5.08, 30.1], [-9.28, 3.32, 28.96], [-10.93, 3.88, 27.93], [-2.56, 1.41, 39.11], [-3.91, 0.23, 36.88], [-2.22, 7.75, 35.72], [-2.55, 1.45, 34.58], [-3.9, 0.25, 32.33], [-2.57, 1.46, 30.1], [-2.21, 7.75, 28.95], [-3.9, 0.17, 27.81], [-1.55, 4.32, 39.11], [-2.89, 3.14, 36.88], [-1.2, 2.66, 35.72], [-1.54, 4.36, 34.58], [-2.88, 3.16, 32.33], [-1.55, 4.42, 30.09], [-1.2, 2.71, 29.03], [-2.89, 3.2, 27.83]], "relaxed_positions_A": [[-1.88, 3.87, 6.97], [-1.88, 0.14, 6.97], [-2.66, 6.0, 7.65], [-5.03, 2.0, 7.46], [-5.74, 0.1, 7.89], [-5.74, 3.9, 7.88], [-0.33, 6.0, 7.93], [-2.85, 2.01, 7.93], [-3.87, 4.42, 8.95], [-3.88, 7.57, 8.96], [-1.0, 3.58, 9.65], [-1.0, 0.41, 9.65], [-5.47, 6.0, 10.37], [-3.38, 2.0, 10.41], [-2.82, 0.0, 10.67], [-2.82, 4.0, 10.67], [-2.18, 6.0, 10.86], [-0.08, 2.0, 11.06], [-4.46, 4.47, 11.86], [-4.45, 7.53, 11.86], [-1.69, 3.55, 12.42], [-1.69, 0.45, 12.42], [-2.86, 6.0, 13.27], [-4.97, 2.0, 13.34], [-5.57, 0.0, 13.58], [-5.57, 4.0, 13.58], [-0.6, 6.0, 13.81], [-2.71, 2.0, 13.88], [-3.88, 4.45, 14.73], [-3.88, 7.54, 14.73], [-1.1, 3.55, 15.31], [-1.1, 0.45, 15.31], [-5.5, 6.0, 16.16], [-3.38, 2.0, 16.22], [-2.79, 0.0, 16.46], [-2.79, 4.0, 16.46], [-2.19, 6.0, 16.7], [-0.08, 2.0, 16.76], [-4.48, 4.45, 17.61], [-4.48, 7.54, 17.61], [-1.69, 3.55, 18.19], [-1.69, 0.45, 18.19], [-2.86, 6.0, 19.04], [-4.97, 2.0, 19.1], [-5.57, 0.0, 19.34], [-5.57, 4.0, 19.34], [-0.6, 6.0, 19.58], [-2.71, 2.0, 19.64], [-3.88, 4.45, 20.49], [-3.88, 7.54, 20.49], [-1.14, 3.45, 21.04], [-1.11, 0.44, 21.06], [-5.41, 5.98, 21.92], [-3.43, 2.01, 22.08], [-2.77, 8.01, 22.23], [-2.76, 4.01, 22.17], [-2.23, 6.0, 22.33], [0.02, 1.92, 22.45], [-4.45, 4.41, 23.52], [-4.29, 7.38, 23.57], [-1.7, 3.76, 23.95], [-1.65, 0.57, 23.87], [-2.69, 5.93, 24.7], [-5.22, 1.87, 24.74], [-5.51, 7.9, 25.16], [-5.78, 4.03, 25.13], [-0.43, 6.18, 24.77], [-2.97, 2.15, 24.96], [-4.41, 3.63, 26.55], [-3.79, 6.56, 26.55], [-7.45, 3.87, 6.97], [-7.45, 0.14, 6.97], [-8.23, 6.0, 7.65], [-10.6, 2.0, 7.46], [-0.17, 0.1, 7.89], [-0.17, 3.9, 7.88], [-5.9, 6.0, 7.93], [-8.43, 2.01, 7.93], [-9.44, 4.42, 8.95], [-9.45, 7.57, 8.96], [-6.57, 3.58, 9.65], [-6.57, 0.41, 9.65], [-11.04, 6.0, 10.37], [-8.95, 2.0, 10.41], [-8.4, 0.0, 10.67], [-8.4, 4.0, 10.67], [-7.75, 6.0, 10.86], [-5.65, 2.0, 11.06], [-10.03, 4.47, 11.86], [-10.03, 7.53, 11.86], [-7.26, 3.55, 12.42], [-7.26, 0.45, 12.42], [-8.43, 6.0, 13.27], [-10.55, 2.0, 13.34], [0.0, 0.0, 13.58], [0.0, 4.0, 13.58], [-6.17, 6.0, 13.81], [-8.28, 2.0, 13.88], [-9.45, 4.45, 14.73], [-9.45, 7.54, 14.73], [-6.67, 3.55, 15.31], [-6.67, 0.45, 15.31], [-11.07, 6.0, 16.16], [-8.96, 2.0, 16.22], [-8.36, 0.0, 16.46], [-8.36, 4.0, 16.46], [-7.76, 6.0, 16.7], [-5.65, 2.0, 16.76], [-10.05, 4.45, 17.61], [-10.05, 7.54, 17.61], [-7.26, 3.55, 18.19], [-7.26, 0.45, 18.19], [-8.43, 6.0, 19.04], [-10.55, 2.0, 19.1], [0.0, 0.0, 19.34], [0.0, 4.0, 19.34], [-6.17, 6.0, 19.58], [-8.28, 2.0, 19.64], [-9.45, 4.45, 20.49], [-9.45, 7.54, 20.49], [-6.63, 3.58, 21.06], [-6.6, 0.48, 21.08], [-11.1, 6.14, 22.23], [-8.81, 1.99, 22.01], [-8.29, 7.93, 22.16], [-8.35, 4.06, 22.19], [-7.65, 5.98, 22.4], [-5.7, 2.06, 22.5], [-9.89, 4.56, 23.44], [-9.87, 7.74, 23.43], [-7.27, 3.5, 23.88], [-7.16, 0.12, 23.99], [-8.61, 6.19, 24.82], [-10.56, 2.14, 24.59], [-0.08, 0.2, 25.24], [-11.15, 4.08, 25.1], [-6.49, 5.9, 25.99], [-8.38, 1.79, 24.89], [-9.74, 4.9, 26.51], [-9.2, 7.93, 26.33], [-3.67, 6.45, 39.2], [-5.01, 5.27, 36.97], [-3.32, 4.79, 35.81], [-3.66, 6.49, 34.67], [-5.0, 5.29, 32.42], [-3.69, 6.46, 30.19], [-3.32, 4.79, 29.02], [-4.93, 5.31, 27.82], [-5.69, 0.63, 39.2], [-7.04, 7.45, 36.97], [-5.35, 6.97, 35.81], [-5.68, 0.67, 34.67], [-7.03, 7.47, 32.42], [-5.71, 0.65, 30.12], [-5.37, 6.95, 29.0], [-7.05, 7.4, 27.82], [-4.68, 3.54, 39.2], [-6.02, 2.36, 36.97], [-4.33, 1.88, 35.81], [-4.67, 3.58, 34.67], [-6.01, 2.38, 32.42], [-4.7, 3.57, 30.14], [-4.33, 1.87, 29.01], [-5.96, 2.32, 27.8], [-8.73, 7.9, 39.2], [-10.08, 6.72, 36.97], [-8.39, 6.24, 35.81], [-8.72, 7.94, 34.67], [-10.06, 6.75, 32.42], [-8.72, 7.87, 30.15], [-8.41, 6.18, 28.93], [-10.12, 6.67, 27.83], [-7.72, 2.81, 39.2], [-9.06, 1.63, 36.97], [-7.37, 1.15, 35.81], [-7.71, 2.85, 34.67], [-9.05, 1.66, 32.42], [-7.7, 2.8, 30.1], [-7.39, 1.09, 28.94], [-9.15, 1.45, 27.88], [-6.71, 5.72, 39.2], [-8.05, 4.54, 36.97], [-6.36, 4.06, 35.81], [-6.7, 5.76, 34.67], [-8.04, 4.57, 32.42], [-6.71, 5.71, 30.1], [-6.36, 4.02, 28.92], [-8.16, 4.44, 27.81], [-0.63, 7.18, 39.2], [-1.97, 5.99, 36.97], [-0.28, 5.51, 35.81], [-0.62, 7.21, 34.67], [-1.96, 6.02, 32.42], [-0.62, 7.17, 30.2], [-0.29, 5.5, 29.02], [-2.0, 6.05, 27.88], [-10.76, 2.09, 39.2], [-0.96, 0.9, 36.97], [-10.41, 0.42, 35.81], [-10.75, 2.12, 34.67], [-0.95, 0.93, 32.42], [-10.74, 2.1, 30.19], [-10.44, 0.37, 29.06], [-1.01, 0.9, 27.99], [-9.75, 4.99, 39.2], [-11.09, 3.81, 36.97], [-9.4, 3.33, 35.81], [-9.74, 5.03, 34.67], [-11.08, 3.84, 32.42], [-9.73, 5.0, 30.16], [-9.4, 3.27, 28.99], [-11.1, 3.8, 27.96], [-2.65, 1.36, 39.2], [-4.0, 0.18, 36.97], [-2.31, 7.69, 35.81], [-2.64, 1.4, 34.67], [-3.99, 0.2, 32.42], [-2.67, 1.39, 30.2], [-2.32, 7.67, 29.07], [-3.97, 0.09, 27.89], [-1.64, 4.27, 39.2], [-2.99, 3.08, 36.97], [-1.29, 2.6, 35.81], [-1.63, 4.31, 34.67], [-2.97, 3.11, 32.42], [-1.65, 4.31, 30.18], [-1.3, 2.6, 29.09], [-2.99, 3.09, 27.92]], "largest_force_eV_per_A": 0.043}, "run_times": ["structure search with the learned potential PET-MAD and D3 (228 atoms): 484 s on 16 vCPUs (AMD EPYC).", "r²SCAN+rVV10 potentials and edges of a bulk crystal in our DFT code (20 atoms): 6 s on 16 vCPUs (AMD EPYC).", "HSE06 band edges of a bulk crystal in our DFT code (20 atoms): 22 s on 60 vCPUs (AMD EPYC).", "r²SCAN+rVV10 relaxation of a slab in our DFT code, 5 runs (88 to 228 atoms): 113 to 1,556 s each on 16 vCPUs (Intel Xeon).", "r²SCAN+rVV10 single point of a slab in our DFT code, 2 runs (228 atoms): 223 to 309 s each on 60 vCPUs (AMD EPYC, Intel Xeon).", "r²SCAN+rVV10 single point of a slab in our DFT code, 3 runs (88 to 140 atoms): 116 to 236 s each on 16 vCPUs (Intel Xeon)."]}